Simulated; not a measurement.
{"series": "Adsorption of the hydrogen halides on Si(111), with one F on each top Si atom", "what_changes": "the halogen", "about": "These values are gathered from the members' own records, and the series may have further members that aren't given here. A pair of members is compared in the methods that have both. The methods disagree on it if two put it in opposite orders, each by more than any stated margin, and it's otherwise too close to tell if one is within that margin. Signs are counted likewise. A percentage is null where the mean size is within the margin. Agreement between methods doesn't show that they're right.", "quantities": [{"quantity": "adsorption energy, in eV", "methods_and_checks": ["Plane-wave PAW DFT, with one adsorbate in a periodic slab's cell. A learned potential proposed the poses, r²SCAN+rVV10 relaxed the best, and the other functionals took its lowest structure, which they relaxed again on metals and left as it was elsewhere, so another form may be lower in them. Each value is for the lowest structure found in which the adsorbate stays whole, counted from the clean slab and the free adsorbate, and is negative for binding. A member that reacted in every start, or in effect in its lowest structure, is missing. Reactions weren't searched for and no barrier was calculated, so a member with no remark on a lower product may be only metastable too. Members can also differ in their cell, as each one's coverage shows, and unlike surfaces in their slab's thickness and in how fully they're ended."], "members": [{"member": "HF", "note": "0.9 per nm²; hydrogen-bonded; its class is unchecked against measurements", "r²SCAN+rVV10": -0.17, "rev-vdW-DF2": -0.08, "RPBE-D3": 0.04, "HSE06-D3": -0.05, "ωB97M-V": -0.14}, {"member": "HCl", "note": "0.9 per nm²; no bond to the surface; its class is unchecked against measurements", "r²SCAN+rVV10": -0.11, "rev-vdW-DF2": -0.1, "RPBE-D3": -0.11, "HSE06-D3": -0.13, "ωB97M-V": -0.11}, {"member": "HBr", "note": "0.9 per nm²; no bond to the surface; its class is unchecked against measurements", "r²SCAN+rVV10": -0.12, "rev-vdW-DF2": -0.1, "RPBE-D3": -0.1, "HSE06-D3": -0.14, "ωB97M-V": -0.12}], "agreement": {"margin": 0.05, "all methods": {"on_each_member's_sign": {"agree": 2, "disagree": 0, "too_close_to_tell": 1}, "on_each_pair's_order": {"agree": 0, "disagree": 1, "too_close_to_tell": 2}}, "rev-vdW-DF2 against r²SCAN+rVV10": {"on_each_member's_sign": {"agree": 3, "disagree": 0}, "on_each_pair's_order": {"agree": 0, "disagree": 0, "too_close_to_tell": 3}, "mean_difference": 0.04, "mean_absolute_difference_as_percent_of_the_mean_size": 30.0, "mean_absolute_difference_in_changes_between_members_as_percent_of_their_mean_size": null}, "RPBE-D3 against r²SCAN+rVV10": {"on_each_member's_sign": {"agree": 2, "disagree": 0, "too_close_to_tell": 1}, "on_each_pair's_order": {"agree": 0, "disagree": 1, "too_close_to_tell": 2}, "mean_difference": 0.0767, "mean_absolute_difference_as_percent_of_the_mean_size": 57.5, "mean_absolute_difference_in_changes_between_members_as_percent_of_their_mean_size": null}, "HSE06-D3 against r²SCAN+rVV10": {"on_each_member's_sign": {"agree": 2, "disagree": 0, "too_close_to_tell": 1}, "on_each_pair's_order": {"agree": 0, "disagree": 1, "too_close_to_tell": 2}, "mean_difference": 0.0267, "mean_absolute_difference_as_percent_of_the_mean_size": 40.0, "mean_absolute_difference_in_changes_between_members_as_percent_of_their_mean_size": null}, "ωB97M-V against r²SCAN+rVV10": {"on_each_member's_sign": {"agree": 3, "disagree": 0}, "on_each_pair's_order": {"agree": 0, "disagree": 0, "too_close_to_tell": 3}, "mean_difference": 0.01, "mean_absolute_difference_as_percent_of_the_mean_size": 7.5, "mean_absolute_difference_in_changes_between_members_as_percent_of_their_mean_size": null}}}]}